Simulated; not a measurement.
{"material": "Cmc2₁ Gd₃GaO₆(110) on C2/c Bi₂Se₃O₁₀(100)", "family": "junctions of semiconductors and insulators", "design": {"substrate": "Bi2Se3O10", "film": "Gd3GaO6", "fit": 1}, "method": "One abrupt interface between two stoichiometric slabs in vacuum, at 0 K, with the film strained to the substrate. Indices are on the axes of each space group's standard setting. Each crystal was relaxed beforehand in r²SCAN+rVV10 in VASP. The learned potential PET-MAD ranked its faces and endings, and with D3 chose the arrangement, and but for magnetic metals and some other magnets set the film's thinning and inner displacements and each slab's far face, which DFT holds as they are. r²SCAN+rVV10 in our DFT code (PAW, 480 eV, dipole correction) relaxed up to 6 Å on each side of the interface, and the same atoms of each slab alone, for up to three pairs of endings. The values are those of the pair with the highest work of separation less the cost of its two cuts, which is the potential's less what the bare slabs gain in DFT. Band edges are those of the unstrained bulk crystals in HSE06, plus any spin–orbit shift, lined up by the atoms' potentials in each slab's middle, and followed to the interface along any field there. The spin–orbit shifts of Bi₂Se₃O₁₀ are HSE06's own, on that build. They're how far the whole zone's edges move, against the mean potential, when the coupling is turned on. The spin–orbit shifts of Gd₃GaO₆ are from r²SCAN in VASP.", "check_against_measurements": {"summary": "The valence offsets were compared with published measurements on 103 pairs, whatever face was measured, and the conduction offsets on 40, many of them derived from measured gaps. They were 0.91 and 0.93 eV off (root mean square). Half of the valence offsets were within 0.38 eV, but 19 missed by over 1 eV, and the worst by 3.9 eV. Sorted afterwards, those with a face that is said to be made neutral by a partly filled plane, or with a warning of a field, did no better than predicting no change, and those with a gap of over 6 eV were about 1.2 eV off. The work and the dipole are unchecked. About a fifth of the library was added after this comparison: most of its magnets, ordered alloys and semimetals, every crystal of over 24 atoms, and those with Pr, Nd or a noble gas.", "properties": {"valence offset": {"bar": "missed, with a mean error in a change of 0.92 eV, against a bar of 0.35 and 1.76 for predicting no change", "least_change_taken_as_resolved": "0.95 eV"}, "conduction offset": {"bar": "missed, with a mean error in a change of 0.70 eV, against a bar of 0.35 and 1.42 for predicting no change", "least_change_taken_as_resolved": "0.95 eV"}}}, "known_limit": "Where our DFT code holds a lanthanide's 4f shell in the core, it uses pslibrary's PAW files with an added f projector. That projector was set by agreement with VASP, so a repeat in VASP isn't wholly independent. Our DFT code often warns that a k-mesh, which is shifted off Γ, lacks the crystal's symmetry. For 107 bulk crystals with that warning, the HSE06 gaps were within 0.1 eV of VASP's. Its effect on the slabs is untested.", "warnings": ["The 4f electrons of Gd are held in the core, as for a trivalent atom, by pslibrary's PAW files with an added f projector that was set by agreement with VASP.", "Only those faces of Bi₂Se₃O₁₀ that have small cells were tried, so it may have one of lower energy.", "Nothing tests how far the two crystals would react in time, or whether this interface could be grown. Other faces, endings or oxygen contents can give very different values."], "caution": "Some of these results are doubtful; see the notes after them.", "substrate": {"formula": "Bi2Se3O10", "space_group": "C2/c", "lattice_lengths_A": [15.754, 7.417, 8.029], "face": "(100)", "cells_in_the_ending": 1, "outer_planes_before_relaxing": "O, SeO at 1.2 Å, O at 1.6 Å, O at 2.7 Å (the cut goes through a plane of Se₂O₄, and leaves it partly filled, with SeO₂)", "on_the_relaxed_bare_face": "each element's outermost atom lies at a depth of 0.0 Å for O, 0.7 Å for Se and 3.1 Å for Bi", "hse06_gap_eV": 4.45, "r2scan_rvv10_gap_without_spin_orbit_coupling_eV": 3.95, "spin_orbit_coupling_included": true, "bare_ionisation_energy_eV": 9.11, "bare_electron_affinity_eV": 4.66}, "film": {"formula": "Gd3GaO6", "space_group": "Cmc2_1", "lattice_lengths_A": [8.907, 11.164, 5.448], "face": "(110)", "cells_in_the_ending": 1, "outer_planes_before_relaxing": "O, GdO at 0.4 Å, GaO at 1.2 Å, GdO at 1.9 Å", "on_the_relaxed_bare_face": "each element's outermost atom lies at a depth of 0.0 Å for O, 0.2 Å for Gd and 0.7 Å for Ga", "note": "The lattice lengths are the unstrained crystal's, and the bare levels the strained film's.", "hse06_gap_eV": 5.33, "r2scan_rvv10_gap_without_spin_orbit_coupling_eV": 4.24, "spin_orbit_coupling_included": true, "bare_ionisation_energy_eV": 6.11, "bare_electron_affinity_eV": 0.78}, "fit": "3 cells of Gd₃GaO₆(110) on 2 of Bi₂Se₃O₁₀(100), with [1-10] along [010], in 119.1 Å² and 360 atoms; the film is strained by +3.9% and −1.8% in the plane and −0.9% along its normal", "values": {"valence_offset_eV": 1.87, "conduction_offset_eV": 2.75, "work_of_separation_J_per_m2": 0.67, "shortest_distance_across_A": 1.79, "interface_dipole_eV": -1.12, "alignment": "staggered (type II), with the lower conduction edge in Bi₂Se₃O₁₀ and the higher valence edge in Gd₃GaO₆"}, "standard_errors": {}, "definitions": {"valence_offset_eV": "The film's valence edge less the substrate's.", "conduction_offset_eV": "The film's conduction edge less the substrate's.", "work_of_separation_J_per_m2": "The energy to part the interface into two relaxed slabs, with the film still strained.", "shortest_distance_across_A": "The shortest distance between an atom of the substrate and one of the film.", "interface_dipole_eV": "How far joining raises the film's levels against the substrate's, from where a common vacuum level puts them."}, "search": ["the learned potential PET-MAD, with D3's dispersion, relaxed 32 placings, and has a work of separation of 0.80 J/m² for this one", "Bi₂Se₃O₁₀ ends, before relaxing and in one cell of its face, in O, SeO at 1.2 Å, O at 1.6 Å, O at 2.7 Å (the cut goes through a plane of Se₂O₄, and leaves it partly filled, with SeO₂)", "Gd₃GaO₆ ends, before relaxing and in one cell of its face, in O, GdO at 0.4 Å, GaO at 1.2 Å, GdO at 1.9 Å", "the potential has no spin, and was given Y in place of Gd"], "other_endings": [], "bonding": "shortest distance across 1.79 Å (O–Se, the film's atom first); contacts within 1.17 times their covalent radii and 0.7 Å of both atoms' shortest: O–Se 0.8 per nm² at 1.79 Å, Gd–O 4.2 per nm² at 2.38–2.73 Å", "structure": {"cell_A": [[7.417, 0.0, 0.0], [0.0, 16.057, 0.0], [0.0, 0.0, 57.6]], "symbols": "O O Se O O Se Se O O Bi Bi O O O O O O O O Bi Bi O O Se Se O O O O Se Se O O O O Se Se O O Bi Bi O O O O O O O O Bi Bi O O Se Se O O O O Se Se O O O O Se Se O O Bi Bi O O O O O O O O Bi Bi O O Se Se O O Se O O O O Se O O Se Se O O Bi Bi O O O O O O O O Bi Bi O O Se Se O O O O Se Se O O O O Se Se O O Bi Bi O O O O O O O O Bi Bi O O Se Se O O O O Se Se O O O O Se Se O O Bi Bi O O O O O O O O Bi Bi O O Se Se O O Se O O O Gd O Ga O Gd O O Gd O O Gd O O Gd O Ga O Gd O O Gd O Ga O Gd O O Gd O O Gd O O Gd O Ga O Gd O O Gd O Ga O Gd O O Gd O O Gd O O Gd O Ga O Gd O O Gd O Ga O Gd O O Gd O O Gd O O Gd O Ga O Gd O O Gd O Ga O Gd O O Gd O O Gd O O Gd O Ga O Gd O O Gd O Ga O Gd O O Gd O O Gd O O Gd O Ga O Gd O O Gd O Ga O Gd O O Gd O O Gd O O Gd O Ga O Gd O O Gd O Ga O Gd O O Gd O O Gd O O Gd O Ga O Gd O O Gd O Ga O Gd O O Gd O O Gd O O Gd O Ga O Gd O", "substrate_atoms": 180, "positions_from_the_learned_potential_A": [[2.73, 4.58, 7.02], [4.83, 6.29, 7.54], [4.05, 4.92, 7.88], [5.05, 3.59, 8.09], [3.58, 4.99, 9.56], [0.42, 3.93, 9.43], [6.62, 7.86, 9.47], [0.79, 5.57, 9.69], [6.05, 1.4, 9.31], [2.53, 6.81, 10.38], [4.64, 2.9, 10.27], [1.56, 3.02, 10.31], [5.45, 7.11, 10.49], [0.48, 8.06, 10.68], [6.56, 3.88, 10.65], [2.88, 0.78, 11.94], [4.52, 4.75, 12.12], [2.05, 5.73, 12.16], [5.4, 1.63, 12.19], [0.95, 1.98, 12.26], [6.29, 6.1, 12.33], [2.7, 3.25, 12.94], [4.59, 7.27, 13.13], [3.15, 4.85, 13.18], [4.2, 0.91, 13.13], [0.09, 3.87, 13.6], [7.33, 7.89, 13.6], [1.73, 1.31, 14.71], [5.69, 5.33, 14.71], [0.84, 7.97, 14.97], [6.58, 3.96, 14.97], [5.69, 2.59, 15.23], [1.73, 6.6, 15.23], [7.33, 0.03, 16.34], [0.09, 4.04, 16.34], [4.26, 6.97, 16.76], [3.15, 2.96, 16.76], [4.65, 0.6, 16.82], [2.77, 4.62, 16.82], [6.34, 1.84, 17.62], [1.08, 5.86, 17.62], [5.46, 6.21, 17.72], [1.96, 2.2, 17.72], [4.43, 3.03, 17.97], [2.98, 7.05, 17.97], [6.69, 3.91, 19.24], [0.73, 7.92, 19.24], [5.66, 0.73, 19.49], [1.75, 4.74, 19.49], [4.79, 5.1, 19.58], [2.63, 1.08, 19.58], [6.48, 6.34, 20.39], [0.94, 2.32, 20.39], [6.86, 8.0, 20.45], [0.55, 3.98, 20.45], [3.8, 6.91, 20.87], [3.62, 2.9, 20.87], [5.43, 4.35, 21.98], [1.98, 0.34, 21.98], [4.54, 2.98, 22.24], [2.87, 7.0, 22.24], [1.98, 5.63, 22.5], [5.43, 1.61, 22.5], [3.62, 3.07, 23.61], [3.8, 7.08, 23.61], [0.52, 2.03, 24.03], [6.88, 6.02, 24.04], [0.98, 3.63, 24.16], [6.55, 7.68, 24.06], [2.69, 4.92, 24.86], [4.82, 0.84, 24.85], [1.66, 1.21, 25.06], [5.65, 5.32, 25.03], [0.74, 6.03, 25.26], [6.6, 2.17, 25.14], [3.36, 6.79, 26.68], [4.47, 3.2, 26.61], [1.99, 3.89, 26.86], [5.74, 7.96, 26.74], [1.19, 0.06, 26.8], [6.41, 4.23, 26.83], [2.81, 1.42, 27.59], [5.39, 5.76, 28.14], [3.15, 3.07, 27.79], [4.59, 7.24, 27.79], [7.33, 1.93, 27.82], [5.9, 3.55, 29.21], [6.52, 2.02, 29.25], [5.28, 0.95, 29.35], [0.08, 1.68, 30.5], [2.73, 12.61, 7.02], [4.83, 14.32, 7.54], [4.05, 12.95, 7.88], [5.05, 11.62, 8.09], [3.58, 13.02, 9.56], [0.42, 11.96, 9.43], [6.62, 15.88, 9.47], [0.79, 13.6, 9.69], [6.05, 9.43, 9.31], [2.53, 14.84, 10.38], [4.64, 10.93, 10.27], [1.56, 11.05, 10.31], [5.45, 15.14, 10.49], [0.48, 0.03, 10.68], [6.56, 11.91, 10.65], [2.88, 8.81, 11.94], [4.52, 12.78, 12.12], [2.05, 13.76, 12.16], [5.4, 9.66, 12.19], [0.95, 10.01, 12.26], [6.29, 14.13, 12.33], [2.7, 11.28, 12.94], [4.59, 15.3, 13.13], [3.15, 12.88, 13.18], [4.2, 8.94, 13.13], [0.09, 11.9, 13.6], [7.33, 15.91, 13.6], [1.73, 9.34, 14.71], [5.69, 13.36, 14.71], [0.84, 16.0, 14.97], [6.58, 11.99, 14.97], [5.69, 10.62, 15.23], [1.73, 14.63, 15.23], [7.33, 8.06, 16.34], [0.09, 12.07, 16.34], [4.26, 15.0, 16.76], [3.15, 10.99, 16.76], [4.65, 8.63, 16.82], [2.77, 12.65, 16.82], [6.34, 9.87, 17.62], [1.08, 13.89, 17.62], [5.46, 14.24, 17.72], [1.96, 10.23, 17.72], [4.43, 11.06, 17.97], [2.98, 15.08, 17.97], [6.69, 11.94, 19.24], [0.73, 15.95, 19.24], [5.66, 8.76, 19.49], [1.75, 12.77, 19.49], [4.79, 13.13, 19.58], [2.63, 9.11, 19.58], [6.48, 14.37, 20.39], [0.94, 10.35, 20.39], [6.86, 16.02, 20.45], [0.55, 12.01, 20.45], [3.8, 14.94, 20.87], [3.62, 10.93, 20.87], [5.43, 12.38, 21.98], [1.98, 8.37, 21.98], [4.54, 11.01, 22.24], [2.87, 15.03, 22.24], [1.98, 13.66, 22.5], [5.43, 9.64, 22.5], [3.62, 11.1, 23.61], [3.8, 15.11, 23.61], [0.66, 10.18, 23.96], [6.98, 14.1, 24.03], [1.0, 11.79, 24.42], [6.52, 15.74, 24.08], [2.83, 12.99, 24.89], [4.84, 8.91, 24.84], [1.72, 9.26, 24.9], [5.8, 13.29, 24.93], [0.85, 14.24, 25.27], [6.65, 10.23, 25.0], [3.12, 14.93, 26.5], [4.73, 10.99, 26.43], [2.37, 11.98, 26.86], [5.59, 15.79, 26.7], [1.19, 8.2, 26.84], [6.64, 11.97, 26.66], [3.05, 9.38, 27.37], [5.03, 13.45, 27.78], [3.46, 11.0, 27.71], [4.44, 15.01, 27.71], [0.37, 10.11, 27.44], [6.37, 10.85, 29.27], [0.44, 10.02, 29.27], [0.59, 8.34, 29.14], [1.78, 10.97, 29.44], [5.07, 1.78, 50.58], [7.18, 2.4, 50.34], [1.8, 1.66, 50.33], [3.44, 2.4, 49.89], [3.33, 14.9, 49.56], [5.17, 16.04, 48.99], [7.23, 14.78, 49.09], [7.0, 1.31, 48.55], [1.64, 0.16, 48.49], [3.62, 1.42, 48.22], [5.08, 14.81, 47.15], [7.19, 13.58, 46.97], [1.74, 14.79, 46.74], [1.44, 1.43, 46.51], [3.37, 2.62, 46.34], [5.48, 1.59, 45.75], [5.33, 15.83, 45.64], [6.87, 14.93, 45.04], [1.43, 16.05, 44.9], [4.03, 15.03, 44.53], [3.11, 1.66, 44.06], [5.67, 2.64, 43.7], [0.27, 1.54, 43.56], [1.81, 2.45, 42.96], [1.61, 14.97, 42.82], [3.73, 15.99, 42.26], [5.7, 14.8, 42.03], [5.35, 1.41, 41.87], [7.36, 0.21, 41.57], [2.07, 1.5, 41.38], [3.43, 14.86, 40.32], [5.53, 13.58, 40.13], [0.12, 14.79, 39.84], [7.2, 1.43, 39.67], [1.74, 2.65, 39.44], [3.81, 1.6, 38.88], [3.68, 15.83, 38.74], [5.22, 14.93, 38.15], [7.2, 16.05, 38.0], [2.38, 15.03, 37.64], [1.46, 1.66, 37.16], [4.03, 2.64, 36.8], [6.04, 1.54, 36.66], [0.16, 2.46, 36.09], [0.01, 14.98, 36.0], [2.1, 16.01, 35.33], [4.04, 14.8, 35.21], [3.74, 1.4, 35.02], [5.72, 0.19, 34.74], [0.4, 1.45, 34.57], [1.86, 14.76, 33.51], [3.87, 13.57, 33.26], [5.95, 14.67, 33.22], [5.63, 1.34, 32.76], [0.31, 2.63, 32.67], [2.21, 1.44, 32.27], [2.07, 15.73, 31.82], [3.73, 15.0, 31.43], [5.78, 15.81, 31.38], [0.48, 15.01, 31.13], [5.07, 12.48, 50.58], [7.18, 13.11, 50.34], [1.8, 12.37, 50.33], [3.44, 13.11, 49.89], [3.33, 9.55, 49.56], [5.17, 10.69, 48.99], [7.23, 9.43, 49.09], [7.0, 12.02, 48.55], [1.64, 10.87, 48.49], [3.62, 12.12, 48.22], [5.08, 9.46, 47.15], [7.19, 8.23, 46.97], [1.74, 9.44, 46.74], [1.44, 12.14, 46.51], [3.37, 13.33, 46.34], [5.48, 12.3, 45.75], [5.33, 10.48, 45.64], [6.87, 9.58, 45.04], [1.43, 10.7, 44.9], [4.03, 9.67, 44.53], [3.11, 12.36, 44.06], [5.67, 13.34, 43.7], [0.27, 12.24, 43.56], [1.81, 13.15, 42.96], [1.61, 9.62, 42.82], [3.73, 10.64, 42.26], [5.7, 9.45, 42.03], [5.35, 12.11, 41.87], [7.36, 10.91, 41.57], [2.07, 12.2, 41.38], [3.43, 9.51, 40.32], [5.53, 8.22, 40.13], [0.12, 9.44, 39.84], [7.2, 12.13, 39.67], [1.74, 13.35, 39.44], [3.81, 12.31, 38.88], [3.68, 10.48, 38.74], [5.22, 9.58, 38.15], [7.2, 10.7, 38.0], [2.38, 9.67, 37.64], [1.46, 12.36, 37.16], [4.03, 13.34, 36.8], [6.04, 12.24, 36.66], [0.16, 13.16, 36.1], [7.41, 9.62, 35.98], [2.09, 10.64, 35.32], [4.01, 9.42, 35.16], [3.74, 12.08, 35.01], [5.71, 10.88, 34.73], [0.39, 12.12, 34.59], [1.78, 9.45, 33.43], [3.83, 8.13, 33.21], [5.91, 9.33, 33.13], [5.61, 12.1, 32.7], [0.3, 13.36, 32.73], [2.2, 12.21, 32.25], [2.08, 10.47, 31.84], [3.61, 9.58, 31.37], [5.51, 10.51, 31.38], [0.34, 9.85, 31.11], [5.07, 7.13, 50.58], [7.18, 7.75, 50.34], [1.8, 7.02, 50.33], [3.44, 7.76, 49.89], [3.33, 4.19, 49.56], [5.17, 5.34, 48.99], [7.23, 4.07, 49.09], [7.0, 6.67, 48.55], [1.64, 5.51, 48.49], [3.62, 6.77, 48.22], [5.08, 4.11, 47.15], [7.19, 2.88, 46.97], [1.74, 4.09, 46.74], [1.44, 6.79, 46.51], [3.37, 7.97, 46.34], [5.48, 6.94, 45.75], [5.33, 5.12, 45.64], [6.87, 4.22, 45.04], [1.43, 5.35, 44.9], [4.03, 4.32, 44.53], [3.11, 7.01, 44.06], [5.67, 7.99, 43.7], [0.27, 6.89, 43.56], [1.81, 7.8, 42.96], [1.61, 4.27, 42.82], [3.73, 5.28, 42.26], [5.7, 4.1, 42.03], [5.35, 6.76, 41.87], [7.36, 5.56, 41.57], [2.07, 6.85, 41.38], [3.43, 4.16, 40.32], [5.53, 2.87, 40.13], [0.12, 4.09, 39.84], [7.2, 6.78, 39.67], [1.74, 8.0, 39.44], [3.81, 6.96, 38.88], [3.68, 5.12, 38.74], [5.22, 4.22, 38.15], [7.2, 5.35, 38.0], [2.38, 4.32, 37.64], [1.46, 7.01, 37.16], [4.03, 7.99, 36.8], [6.04, 6.89, 36.66], [0.15, 7.8, 36.1], [0.0, 4.28, 35.97], [2.12, 5.27, 35.33], [4.07, 4.09, 35.19], [3.76, 6.73, 34.98], [5.72, 5.5, 34.67], [0.39, 6.79, 34.57], [1.86, 4.07, 33.5], [3.86, 2.8, 33.2], [5.91, 3.98, 33.07], [5.66, 6.73, 32.56], [0.25, 7.91, 32.7], [2.17, 6.87, 32.22], [2.06, 5.08, 31.84], [3.67, 4.31, 31.39], [5.72, 5.04, 31.2], [0.46, 4.56, 31.13]], "relaxed_positions_A": [[2.73, 4.58, 7.02], [4.83, 6.29, 7.54], [4.05, 4.92, 7.88], [5.05, 3.59, 8.09], [3.58, 4.99, 9.56], [0.42, 3.93, 9.43], [6.62, 7.86, 9.47], [0.79, 5.57, 9.69], [6.05, 1.4, 9.31], [2.53, 6.81, 10.38], [4.64, 2.9, 10.27], [1.56, 3.02, 10.31], [5.45, 7.11, 10.49], [0.48, 8.06, 10.68], [6.56, 3.88, 10.65], [2.88, 0.78, 11.94], [4.52, 4.75, 12.12], [2.05, 5.73, 12.16], [5.4, 1.63, 12.19], [0.95, 1.98, 12.26], [6.29, 6.1, 12.33], [2.7, 3.25, 12.94], [4.59, 7.27, 13.13], [3.15, 4.85, 13.18], [4.2, 0.91, 13.13], [0.09, 3.87, 13.6], [7.33, 7.89, 13.6], [1.73, 1.31, 14.71], [5.69, 5.33, 14.71], [0.84, 7.97, 14.97], [6.58, 3.96, 14.97], [5.69, 2.59, 15.23], [1.73, 6.6, 15.23], [7.33, 0.03, 16.34], [0.09, 4.04, 16.34], [4.26, 6.97, 16.76], [3.15, 2.96, 16.76], [4.65, 0.6, 16.82], [2.77, 4.62, 16.82], [6.34, 1.84, 17.62], [1.08, 5.86, 17.62], [5.46, 6.21, 17.72], [1.96, 2.2, 17.72], [4.43, 3.03, 17.97], [2.98, 7.05, 17.97], [6.69, 3.91, 19.24], [0.73, 7.92, 19.24], [5.66, 0.73, 19.49], [1.75, 4.74, 19.49], [4.79, 5.1, 19.58], [2.63, 1.08, 19.58], [6.48, 6.34, 20.39], [0.94, 2.32, 20.39], [6.86, 8.0, 20.45], [0.55, 3.98, 20.45], [3.8, 6.91, 20.87], [3.62, 2.9, 20.87], [5.43, 4.35, 21.98], [1.98, 0.34, 21.98], [4.54, 2.98, 22.24], [2.87, 7.0, 22.24], [1.98, 5.63, 22.5], [5.43, 1.61, 22.5], [3.62, 3.07, 23.61], [3.8, 7.08, 23.61], [0.51, 2.03, 24.01], [6.88, 6.04, 24.06], [0.99, 3.63, 24.14], [6.54, 7.69, 24.08], [2.69, 4.91, 24.91], [4.83, 0.81, 24.92], [1.64, 1.19, 25.03], [5.65, 5.33, 25.04], [0.74, 6.03, 25.27], [6.6, 2.19, 25.13], [3.37, 6.77, 26.68], [4.5, 3.21, 26.59], [2.03, 3.87, 26.86], [5.73, 7.98, 26.76], [1.21, 0.08, 26.81], [6.45, 4.21, 26.84], [2.88, 1.4, 27.5], [5.42, 5.76, 28.12], [3.2, 3.05, 27.78], [4.59, 7.21, 27.8], [7.39, 1.94, 27.8], [5.93, 3.56, 29.16], [6.54, 2.02, 29.23], [5.27, 0.99, 29.28], [0.08, 1.68, 30.49], [2.73, 12.61, 7.02], [4.83, 14.32, 7.54], [4.05, 12.95, 7.88], [5.05, 11.62, 8.09], [3.58, 13.02, 9.56], [0.42, 11.96, 9.43], [6.62, 15.88, 9.47], [0.79, 13.6, 9.69], [6.05, 9.43, 9.31], [2.53, 14.84, 10.38], [4.64, 10.93, 10.27], [1.56, 11.05, 10.31], [5.45, 15.14, 10.49], [0.48, 0.03, 10.68], [6.56, 11.91, 10.65], [2.88, 8.81, 11.94], [4.52, 12.78, 12.12], [2.05, 13.76, 12.16], [5.4, 9.66, 12.19], [0.95, 10.01, 12.26], [6.29, 14.13, 12.33], [2.7, 11.28, 12.94], [4.59, 15.3, 13.13], [3.15, 12.88, 13.18], [4.2, 8.94, 13.13], [0.09, 11.9, 13.6], [7.33, 15.91, 13.6], [1.73, 9.34, 14.71], [5.69, 13.36, 14.71], [0.84, 16.0, 14.97], [6.58, 11.99, 14.97], [5.69, 10.62, 15.23], [1.73, 14.63, 15.23], [7.33, 8.06, 16.34], [0.09, 12.07, 16.34], [4.26, 15.0, 16.76], [3.15, 10.99, 16.76], [4.65, 8.63, 16.82], [2.77, 12.65, 16.82], [6.34, 9.87, 17.62], [1.08, 13.89, 17.62], [5.46, 14.24, 17.72], [1.96, 10.23, 17.72], [4.43, 11.06, 17.97], [2.98, 15.08, 17.97], [6.69, 11.94, 19.24], [0.73, 15.95, 19.24], [5.66, 8.76, 19.49], [1.75, 12.77, 19.49], [4.79, 13.13, 19.58], [2.63, 9.11, 19.58], [6.48, 14.37, 20.39], [0.94, 10.35, 20.39], [6.86, 16.02, 20.45], [0.55, 12.01, 20.45], [3.8, 14.94, 20.87], [3.62, 10.93, 20.87], [5.43, 12.38, 21.98], [1.98, 8.37, 21.98], [4.54, 11.01, 22.24], [2.87, 15.03, 22.24], [1.98, 13.66, 22.5], [5.43, 9.64, 22.5], [3.62, 11.1, 23.61], [3.8, 15.11, 23.61], [0.64, 10.18, 23.97], [6.97, 14.08, 24.07], [1.0, 11.79, 24.39], [6.52, 15.73, 24.09], [2.83, 12.98, 24.94], [4.83, 8.93, 24.91], [1.68, 9.24, 24.9], [5.78, 13.3, 24.97], [0.86, 14.24, 25.28], [6.63, 10.25, 24.99], [3.14, 14.92, 26.51], [4.7, 10.97, 26.45], [2.36, 11.97, 26.86], [5.6, 15.76, 26.73], [1.17, 8.2, 26.89], [6.61, 11.92, 26.75], [3.04, 9.36, 27.37], [5.01, 13.43, 27.82], [3.42, 10.99, 27.75], [4.44, 14.99, 27.75], [0.36, 10.09, 27.42], [6.39, 10.94, 29.2], [0.45, 10.07, 29.28], [0.58, 8.39, 29.15], [1.81, 11.02, 29.33], [5.07, 1.76, 50.69], [7.18, 2.38, 50.45], [1.8, 1.64, 50.44], [3.44, 2.38, 50.0], [3.33, 14.88, 49.67], [5.17, 16.02, 49.1], [7.23, 14.76, 49.2], [7.0, 1.29, 48.66], [1.64, 0.14, 48.6], [3.62, 1.4, 48.33], [5.08, 14.79, 47.26], [7.19, 13.56, 47.08], [1.74, 14.77, 46.85], [1.44, 1.41, 46.62], [3.37, 2.6, 46.45], [5.48, 1.57, 45.86], [5.32, 15.81, 45.74], [6.87, 14.91, 45.15], [1.43, 16.03, 45.01], [4.03, 15.01, 44.64], [3.11, 1.63, 44.17], [5.67, 2.62, 43.81], [0.27, 1.52, 43.67], [1.81, 2.43, 43.07], [1.61, 14.95, 42.93], [3.73, 15.97, 42.37], [5.7, 14.78, 42.14], [5.35, 1.39, 41.98], [7.36, 0.19, 41.68], [2.07, 1.48, 41.49], [3.43, 14.84, 40.42], [5.53, 13.56, 40.24], [0.12, 14.77, 39.94], [7.2, 1.41, 39.78], [1.74, 2.63, 39.55], [3.81, 1.58, 38.99], [3.68, 15.81, 38.85], [5.22, 14.91, 38.25], [7.2, 16.03, 38.11], [2.38, 15.01, 37.75], [1.46, 1.63, 37.27], [4.03, 2.62, 36.91], [6.04, 1.52, 36.77], [0.16, 2.43, 36.2], [-0.01, 14.94, 36.03], [2.09, 15.99, 35.44], [4.03, 14.79, 35.27], [3.75, 1.39, 35.07], [5.72, 0.19, 34.81], [0.41, 1.47, 34.65], [1.84, 14.79, 33.53], [3.87, 13.58, 33.32], [5.93, 14.67, 33.22], [5.64, 1.35, 32.78], [0.29, 2.63, 32.72], [2.2, 1.44, 32.26], [2.06, 15.73, 31.84], [3.71, 14.99, 31.38], [5.76, 15.82, 31.38], [0.48, 15.0, 31.12], [5.07, 12.46, 50.69], [7.18, 13.09, 50.45], [1.8, 12.35, 50.44], [3.44, 13.09, 50.0], [3.33, 9.53, 49.67], [5.17, 10.67, 49.1], [7.23, 9.41, 49.2], [7.0, 12.0, 48.66], [1.64, 10.85, 48.6], [3.62, 12.1, 48.33], [5.08, 9.44, 47.26], [7.19, 8.21, 47.08], [1.74, 9.42, 46.85], [1.44, 12.12, 46.62], [3.37, 13.31, 46.45], [5.48, 12.28, 45.86], [5.32, 10.46, 45.74], [6.87, 9.55, 45.15], [1.43, 10.68, 45.01], [4.03, 9.65, 44.64], [3.11, 12.34, 44.17], [5.67, 13.32, 43.81], [0.27, 12.22, 43.67], [1.81, 13.13, 43.07], [1.61, 9.6, 42.93], [3.73, 10.61, 42.37], [5.7, 9.43, 42.14], [5.35, 12.09, 41.98], [7.36, 10.89, 41.68], [2.07, 12.18, 41.49], [3.43, 9.49, 40.42], [5.53, 8.2, 40.24], [0.12, 9.42, 39.94], [7.2, 12.11, 39.78], [1.74, 13.33, 39.55], [3.81, 12.29, 38.99], [3.68, 10.46, 38.85], [5.22, 9.55, 38.25], [7.2, 10.68, 38.11], [2.38, 9.65, 37.75], [1.46, 12.34, 37.27], [4.03, 13.32, 36.91], [6.04, 12.22, 36.77], [0.15, 13.14, 36.2], [7.39, 9.58, 36.02], [2.09, 10.63, 35.46], [4.01, 9.4, 35.21], [3.75, 12.07, 35.06], [5.72, 10.87, 34.79], [0.41, 12.13, 34.67], [1.74, 9.47, 33.48], [3.84, 8.12, 33.26], [5.89, 9.35, 33.08], [5.62, 12.1, 32.75], [0.29, 13.35, 32.78], [2.23, 12.23, 32.23], [2.1, 10.48, 31.94], [3.55, 9.58, 31.34], [5.45, 10.56, 31.36], [0.36, 9.96, 31.06], [5.07, 7.11, 50.69], [7.18, 7.73, 50.45], [1.8, 6.99, 50.44], [3.44, 7.74, 50.0], [3.33, 4.17, 49.67], [5.17, 5.32, 49.1], [7.23, 4.05, 49.2], [7.0, 6.64, 48.66], [1.64, 5.49, 48.6], [3.62, 6.75, 48.33], [5.08, 4.09, 47.26], [7.19, 2.86, 47.08], [1.74, 4.06, 46.85], [1.44, 6.77, 46.62], [3.37, 7.95, 46.45], [5.48, 6.92, 45.86], [5.32, 5.1, 45.74], [6.87, 4.2, 45.15], [1.43, 5.33, 45.01], [4.03, 4.3, 44.64], [3.11, 6.99, 44.17], [5.67, 7.97, 43.81], [0.27, 6.87, 43.67], [1.81, 7.78, 43.07], [1.61, 4.25, 42.93], [3.73, 5.26, 42.37], [5.7, 4.08, 42.14], [5.35, 6.74, 41.98], [7.36, 5.54, 41.68], [2.07, 6.83, 41.49], [3.43, 4.14, 40.42], [5.53, 2.85, 40.24], [0.12, 4.07, 39.94], [7.2, 6.76, 39.78], [1.74, 7.98, 39.55], [3.81, 6.94, 38.99], [3.68, 5.1, 38.85], [5.22, 4.2, 38.25], [7.2, 5.33, 38.11], [2.38, 4.3, 37.75], [1.46, 6.99, 37.27], [4.03, 7.97, 36.91], [6.04, 6.87, 36.77], [0.15, 7.78, 36.21], [-0.02, 4.24, 36.01], [2.11, 5.25, 35.45], [4.05, 4.07, 35.24], [3.76, 6.71, 35.04], [5.72, 5.49, 34.75], [0.4, 6.8, 34.64], [1.84, 4.11, 33.52], [3.84, 2.79, 33.25], [5.86, 3.99, 33.07], [5.64, 6.72, 32.64], [0.24, 7.89, 32.76], [2.18, 6.88, 32.21], [2.05, 5.08, 31.86], [3.62, 4.3, 31.32], [5.68, 5.08, 31.22], [0.44, 4.59, 31.14]], "largest_force_eV_per_A": 0.079}, "notes_on_the_results": {"warnings": ["Bi₂Se₃O₁₀'s bare levels, and so the dipole, are those of its partly filled plane, and may be far from a real surface's. So may the line-up, where the crystals hardly bond.", "The joined cell has rearranged, moving an atom of O in Bi₂Se₃O₁₀ by 2.5 Å, and another search could end elsewhere.", "Alone, the slab of Bi₂Se₃O₁₀ has rearranged, moving an atom of O by 1.4 Å. Its bare levels are that slab's, and the work is measured against it.", "The comparison with measurements had no search of the whole zone, and took every spin–orbit shift from r²SCAN, so it doesn't test how the edges of Bi₂Se₃O₁₀ are found here."]}, "run_times": ["structure search with the learned potential PET-MAD and D3 (360 atoms): 1,476 s on 16 vCPUs (AMD EPYC).", "r²SCAN+rVV10 potentials and edges of a bulk crystal in our DFT code (30 atoms): 12 s on 16 vCPUs (AMD EPYC).", "HSE06 band edges of a bulk crystal in our DFT code (30 atoms): 10 s on 60 vCPUs (AMD EPYC).", "r²SCAN+rVV10 potentials and edges of a bulk crystal in our DFT code (20 atoms): 8 s on 16 vCPUs (AMD EPYC).", "HSE06 band edges of a bulk crystal in our DFT code (20 atoms): 67 s on 60 vCPUs (AMD EPYC).", "r²SCAN+rVV10 relaxation of a slab in our DFT code (360 atoms): 4,093 s on 60 vCPUs (AMD EPYC).", "r²SCAN+rVV10 single point of a slab in our DFT code (360 atoms): 2,312 s on 60 vCPUs (AMD EPYC).", "r²SCAN+rVV10 relaxation of a slab in our DFT code (180 atoms): 250 s on 16 vCPUs (Intel Xeon).", "r²SCAN+rVV10 single point of a slab in our DFT code (180 atoms): 291 s on 16 vCPUs (Intel Xeon).", "r²SCAN+rVV10 relaxation of a slab in our DFT code (180 atoms): 1,822 s on 16 vCPUs (Intel Xeon).", "r²SCAN+rVV10 single point of a slab in our DFT code (180 atoms): 765 s on 16 vCPUs (Intel Xeon).", "HSE06 band edges of Bi₂Se₃O₁₀, at listed points and over the zone, in our DFT code (30 atoms): 31 s on 16 vCPUs (Intel Xeon).", "HSE06 band edges of Bi₂Se₃O₁₀ over the zone, without and with spin–orbit coupling, each started from r²SCAN, in our DFT code (30 atoms): 659 s on 16 vCPUs (Intel Xeon).", "HSE06 band edges of Gd₃GaO₆, at listed points and over the zone, in our DFT code (20 atoms): 16 s on 16 vCPUs (AMD EPYC)."]}